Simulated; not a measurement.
{"material": "R-3m Cs₂O(0001) on P6₃/mmc K₃Bi(0001)", "family": "junctions of semiconductors and insulators", "design": {"substrate": "K3Bi", "film": "Cs2O", "fit": 1}, "method": "One abrupt interface between two stoichiometric slabs in vacuum, at 0 K, with the film strained to the substrate. Indices are on the axes of each space group's standard setting. Each crystal was relaxed beforehand in r²SCAN+rVV10 in VASP. The learned potential PET-MAD ranked its faces and endings, and with D3 chose the arrangement, and but for magnetic metals and some other magnets set the film's thinning and inner displacements and each slab's far face, which DFT holds as they are. r²SCAN+rVV10 in our DFT code (PAW, 480 eV, dipole correction) relaxed up to 6 Å on each side of the interface, and the same atoms of each slab alone, for up to three pairs of endings. The values are those of the pair with the highest work of separation less the cost of its two cuts, which is the potential's less what the bare slabs gain in DFT. Band edges are those of the unstrained bulk crystals in HSE06, plus any spin–orbit shift, lined up by the atoms' potentials in each slab's middle, and followed to the interface along any field there. The spin–orbit shifts of K₃Bi are HSE06's own, on that build. They're how far the whole zone's edges move, against the mean potential, when the coupling is turned on. The spin–orbit shifts of Cs₂O are from r²SCAN in VASP.", "check_against_measurements": {"summary": "The valence offsets were compared with published measurements on 103 pairs, whatever face was measured, and the conduction offsets on 40, many of them derived from measured gaps. They were 0.91 and 0.93 eV off (root mean square). Half of the valence offsets were within 0.38 eV, but 19 missed by over 1 eV, and the worst by 3.9 eV. Sorted afterwards, those with a face that is said to be made neutral by a partly filled plane, or with a warning of a field, did no better than predicting no change, and those with a gap of over 6 eV were about 1.2 eV off. The work and the dipole are unchecked. About a fifth of the library was added after this comparison: most of its magnets, ordered alloys and semimetals, every crystal of over 24 atoms, and those with Pr, Nd or a noble gas.", "properties": {"valence offset": {"bar": "missed, with a mean error in a change of 0.92 eV, against a bar of 0.35 and 1.76 for predicting no change", "least_change_taken_as_resolved": "0.95 eV"}, "conduction offset": {"bar": "missed, with a mean error in a change of 0.70 eV, against a bar of 0.35 and 1.42 for predicting no change", "least_change_taken_as_resolved": "0.95 eV"}}}, "known_limit": "Our DFT code often warns that a k-mesh, which is shifted off Γ, lacks the crystal's symmetry. For 107 bulk crystals with that warning, the HSE06 gaps were within 0.1 eV of VASP's. Its effect on the slabs is untested.", "warnings": ["Nothing tests how far the two crystals would react in time, or whether this interface could be grown. Other faces, endings or oxygen contents can give very different values."], "caution": "Some of these results are doubtful; see the notes after them.", "substrate": {"formula": "K3Bi", "space_group": "P6_3/mmc", "lattice_lengths_A": [6.129, 6.129, 10.856], "face": "(0001)", "cells_in_the_ending": 1, "outer_planes_before_relaxing": "K, KBi at 1.8 Å", "on_the_relaxed_bare_face": "each element's outermost atom lies at a depth of 0.0 Å for K and 1.8 Å for Bi", "hse06_gap_eV": 0.06, "r2scan_rvv10_gap_without_spin_orbit_coupling_eV": 0.44, "spin_orbit_coupling_included": true, "bare_ionisation_energy_eV": 2.25, "bare_electron_affinity_eV": 2.19}, "film": {"formula": "Cs2O", "space_group": "R-3m", "lattice_lengths_A": [4.155, 4.155, 19.272], "face": "(0001)", "cells_in_the_ending": 1, "outer_planes_before_relaxing": "Cs, O at 1.5 Å", "on_the_relaxed_bare_face": "each element's outermost atom lies at a depth of 0.0 Å for Cs and 1.5 Å for O", "note": "The lattice lengths are the unstrained crystal's, and the bare levels the strained film's.", "hse06_gap_eV": 2.27, "r2scan_rvv10_gap_without_spin_orbit_coupling_eV": 1.58, "spin_orbit_coupling_included": true, "bare_ionisation_energy_eV": 2.27, "bare_electron_affinity_eV": -0.0}, "fit": "9 cells of Cs₂O(0001) on 4 of K₃Bi(0001), with [11-20] along [11-20], in 130.1 Å² and 161 atoms; the film is strained by −1.7% and −1.7% in the plane and +2.2% along its normal", "values": {"valence_offset_eV": -0.51, "conduction_offset_eV": 1.7, "work_of_separation_J_per_m2": 0.16, "shortest_distance_across_A": 2.66, "interface_dipole_eV": -0.49, "alignment": "straddling (type I), with the lower conduction edge in K₃Bi and the higher valence edge in K₃Bi"}, "standard_errors": {}, "definitions": {"valence_offset_eV": "The film's valence edge less the substrate's.", "conduction_offset_eV": "The film's conduction edge less the substrate's.", "work_of_separation_J_per_m2": "The energy to part the interface into two relaxed slabs, with the film still strained.", "shortest_distance_across_A": "The shortest distance between an atom of the substrate and one of the film.", "interface_dipole_eV": "How far joining raises the film's levels against the substrate's, from where a common vacuum level puts them."}, "search": ["the learned potential PET-MAD, with D3's dispersion, relaxed 32 placings, and has a work of separation of 0.11 J/m² for this one", "K₃Bi ends, before relaxing and in one cell of its face, in K, KBi at 1.8 Å", "Cs₂O ends, before relaxing and in one cell of its face, in Cs, O at 1.5 Å"], "other_endings": [], "bonding": "shortest distance across 2.66 Å (O–K, the film's atom first); contacts within 1.17 times their covalent radii and 0.7 Å of both atoms' shortest: O–K 0.8 per nm² at 2.66 Å, Cs–K 6.9 per nm² at 3.55–4.72 Å", "structure": {"cell_A": [[12.257, 0.0, 0.0], [-6.129, 10.615, 0.0], [0.0, 0.0, 57.6]], "symbols": "K K Bi K K K Bi K K K Bi K K K Bi K K K Bi K K K Bi K K K Bi K K K Bi K K K Bi K K K Bi K K K Bi K K K Bi K K K Bi K K K Bi K K K Bi K K K Bi K K K Bi K K K Bi K K K Bi K K K Bi K Cs O Cs Cs O Cs Cs O Cs Cs O Cs Cs O Cs Cs O Cs Cs O Cs Cs O Cs Cs O Cs Cs O Cs Cs O Cs Cs O Cs Cs O Cs Cs O Cs Cs O Cs Cs O Cs Cs O Cs Cs O Cs Cs O Cs Cs O Cs Cs O Cs Cs O Cs Cs O Cs Cs O Cs Cs O Cs Cs O Cs Cs O Cs", "substrate_atoms": 80, "positions_from_the_learned_potential_A": [[0.01, 3.54, 6.63], [0.01, 0.0, 8.47], [3.07, 1.77, 8.4], [-0.0, 3.54, 10.28], [3.06, 1.77, 12.09], [0.0, 0.0, 13.9], [-0.0, 3.54, 13.9], [3.06, 1.77, 15.72], [-0.0, 3.54, 17.51], [0.0, 0.0, 19.33], [3.06, 1.77, 19.33], [-0.0, 3.54, 21.14], [3.06, 1.77, 22.94], [0.0, 0.0, 24.76], [-0.0, 3.54, 24.76], [3.06, 1.77, 26.57], [0.01, 3.54, 28.29], [0.0, 0.0, 30.13], [3.05, 1.75, 30.26], [-0.02, 3.52, 31.77], [-3.06, 8.85, 6.63], [-3.06, 5.31, 8.47], [0.01, 7.08, 8.4], [-3.07, 8.84, 10.28], [-0.0, 7.08, 12.09], [-3.06, 5.31, 13.9], [-3.06, 8.85, 13.9], [-0.0, 7.08, 15.72], [-3.06, 8.85, 17.51], [-3.06, 5.31, 19.33], [-0.0, 7.08, 19.33], [-3.06, 8.85, 21.14], [-0.0, 7.08, 22.94], [-3.06, 5.31, 24.76], [-3.06, 8.85, 24.76], [-0.0, 7.08, 26.57], [-3.15, 8.82, 28.29], [9.12, 5.29, 30.22], [-0.0, 7.05, 30.39], [-2.95, 8.93, 31.75], [6.13, 3.54, 6.63], [6.14, 0.0, 8.47], [9.2, 1.77, 8.4], [6.12, 3.54, 10.28], [9.19, 1.77, 12.09], [6.13, 0.0, 13.9], [6.13, 3.54, 13.9], [9.19, 1.77, 15.72], [6.13, 3.54, 17.51], [6.13, 0.0, 19.33], [9.19, 1.77, 19.33], [6.13, 3.54, 21.14], [9.19, 1.77, 22.94], [6.13, 0.0, 24.76], [6.13, 3.54, 24.76], [9.19, 1.77, 26.57], [6.12, 3.62, 28.46], [6.13, 0.03, 29.81], [9.21, 1.76, 30.25], [6.15, 3.16, 32.35], [3.07, 8.85, 6.63], [3.07, 5.31, 8.47], [6.14, 7.08, 8.4], [3.06, 8.84, 10.28], [6.13, 7.08, 12.09], [3.06, 5.31, 13.9], [3.06, 8.85, 13.9], [6.13, 7.08, 15.72], [3.06, 8.85, 17.51], [3.06, 5.31, 19.33], [6.13, 7.08, 19.33], [3.06, 8.85, 21.14], [6.13, 7.08, 22.94], [3.06, 5.31, 24.76], [3.06, 8.85, 24.76], [6.13, 7.08, 26.57], [3.15, 8.79, 28.29], [3.14, 5.29, 30.28], [6.13, 7.15, 30.35], [2.93, 8.95, 31.75], [4.11, 6.68, 50.97], [4.11, 9.04, 49.4], [2.08, 7.87, 47.89], [4.11, 9.04, 44.42], [2.07, 7.86, 42.88], [2.07, 10.22, 41.33], [2.03, 7.9, 37.97], [2.1, 10.18, 36.35], [4.26, 9.05, 35.09], [8.2, 6.68, 50.97], [-4.06, 9.04, 49.4], [6.17, 7.87, 47.89], [-4.06, 9.04, 44.42], [6.15, 7.86, 42.88], [6.15, 10.22, 41.33], [6.14, 7.76, 38.13], [6.16, 10.24, 36.85], [-4.2, 9.05, 35.11], [0.03, 6.68, 50.97], [0.03, 9.04, 49.4], [-2.01, 7.87, 47.89], [0.02, 9.04, 44.42], [-2.02, 7.86, 42.88], [-2.02, 10.22, 41.33], [-1.96, 7.91, 37.99], [-2.04, 10.18, 36.37], [0.02, 8.97, 34.77], [6.16, 3.14, 50.97], [6.15, 5.5, 49.4], [4.12, 4.33, 47.89], [6.15, 5.5, 44.42], [4.11, 4.32, 42.88], [4.11, 6.68, 41.33], [4.24, 4.24, 37.58], [4.09, 6.71, 36.53], [6.16, 5.83, 34.64], [10.24, 3.14, 50.97], [-2.02, 5.5, 49.4], [8.21, 4.33, 47.89], [-2.02, 5.5, 44.42], [8.2, 4.32, 42.88], [8.19, 6.68, 41.33], [8.08, 4.22, 37.57], [8.21, 6.71, 36.58], [-2.0, 5.6, 34.86], [2.07, 3.14, 50.97], [2.07, 5.5, 49.4], [0.04, 4.33, 47.89], [2.07, 5.5, 44.42], [0.02, 4.32, 42.88], [0.02, 6.68, 41.33], [0.03, 4.36, 37.97], [0.03, 6.71, 36.47], [2.04, 5.57, 34.85], [2.07, 10.22, 50.97], [8.2, 1.96, 49.4], [6.17, 0.79, 47.89], [8.19, 1.96, 44.42], [6.15, 0.78, 42.88], [6.15, 3.14, 41.33], [6.17, 0.95, 37.43], [6.16, 3.12, 35.02], [8.55, 1.82, 34.53], [6.16, 10.22, 50.97], [0.03, 1.96, 49.4], [10.25, 0.79, 47.89], [0.02, 1.96, 44.42], [10.24, 0.78, 42.88], [10.24, 3.14, 41.33], [10.12, 0.86, 38.02], [10.29, 3.19, 36.42], [0.04, 1.84, 35.07], [-2.02, 10.22, 50.97], [4.11, 1.96, 49.4], [2.08, 0.79, 47.89], [4.11, 1.96, 44.42], [2.07, 0.78, 42.88], [2.07, 3.14, 41.33], [2.2, 0.85, 38.04], [2.04, 3.18, 36.45], [3.77, 1.81, 34.55]], "relaxed_positions_A": [[0.01, 3.54, 6.63], [0.01, 0.0, 8.47], [3.07, 1.77, 8.4], [-0.0, 3.54, 10.28], [3.06, 1.77, 12.09], [0.0, 0.0, 13.9], [0.0, 3.54, 13.9], [3.06, 1.77, 15.72], [0.0, 3.54, 17.51], [0.0, 0.0, 19.33], [3.06, 1.77, 19.33], [0.0, 3.54, 21.14], [3.06, 1.77, 22.94], [0.0, 0.0, 24.76], [0.0, 3.54, 24.76], [3.06, 1.77, 26.57], [0.01, 3.56, 28.3], [0.0, 0.02, 30.18], [3.06, 1.76, 30.23], [-0.01, 3.57, 31.76], [-3.06, 8.85, 6.63], [-3.06, 5.31, 8.47], [0.01, 7.08, 8.4], [-3.07, 8.84, 10.28], [0.0, 7.08, 12.09], [-3.06, 5.31, 13.9], [-3.06, 8.85, 13.9], [0.0, 7.08, 15.72], [-3.06, 8.85, 17.51], [-3.06, 5.31, 19.33], [0.0, 7.08, 19.33], [-3.06, 8.85, 21.14], [0.0, 7.08, 22.94], [-3.06, 5.31, 24.76], [-3.06, 8.85, 24.76], [0.0, 7.08, 26.57], [-3.15, 8.8, 28.29], [9.12, 5.29, 30.26], [0.0, 7.06, 30.24], [-2.91, 8.91, 31.73], [6.13, 3.54, 6.63], [6.14, 0.0, 8.47], [9.2, 1.77, 8.4], [6.12, 3.54, 10.28], [9.19, 1.77, 12.09], [6.13, 0.0, 13.9], [6.13, 3.54, 13.9], [9.19, 1.77, 15.72], [6.13, 3.54, 17.51], [6.13, 0.0, 19.33], [9.19, 1.77, 19.33], [6.13, 3.54, 21.14], [9.19, 1.77, 22.94], [6.13, 0.0, 24.76], [6.13, 3.54, 24.76], [9.19, 1.77, 26.57], [6.12, 3.63, 28.5], [6.13, 0.03, 29.8], [9.2, 1.76, 30.23], [6.15, 3.16, 32.44], [3.07, 8.85, 6.63], [3.07, 5.31, 8.47], [6.14, 7.08, 8.4], [3.06, 8.84, 10.28], [6.13, 7.08, 12.09], [3.06, 5.31, 13.9], [3.06, 8.85, 13.9], [6.13, 7.08, 15.72], [3.06, 8.85, 17.51], [3.06, 5.31, 19.33], [6.13, 7.08, 19.33], [3.06, 8.85, 21.14], [6.13, 7.08, 22.94], [3.06, 5.31, 24.76], [3.06, 8.85, 24.76], [6.13, 7.08, 26.57], [3.15, 8.78, 28.29], [3.14, 5.28, 30.3], [6.13, 7.14, 30.26], [2.91, 8.93, 31.73], [4.12, 6.69, 51.04], [4.11, 9.05, 49.47], [2.08, 7.88, 47.97], [4.11, 9.05, 44.5], [2.07, 7.87, 42.95], [2.07, 10.23, 41.4], [2.02, 7.87, 37.97], [2.08, 10.17, 36.42], [4.21, 9.06, 35.04], [8.2, 6.69, 51.04], [-4.06, 9.05, 49.47], [6.17, 7.88, 47.97], [-4.06, 9.05, 44.5], [6.16, 7.87, 42.95], [6.16, 10.23, 41.4], [6.15, 7.8, 38.09], [6.16, 10.23, 36.69], [-4.15, 9.06, 35.05], [0.03, 6.69, 51.04], [0.03, 9.05, 49.47], [-2.0, 7.88, 47.97], [0.03, 9.05, 44.5], [-2.02, 7.87, 42.95], [-2.02, 10.23, 41.4], [-1.96, 7.87, 37.98], [-2.03, 10.17, 36.44], [0.02, 9.02, 34.79], [6.16, 3.15, 51.04], [6.16, 5.51, 49.47], [4.13, 4.34, 47.97], [6.16, 5.51, 44.5], [4.11, 4.33, 42.95], [4.11, 6.69, 41.4], [4.23, 4.26, 37.62], [4.08, 6.71, 36.5], [6.16, 5.85, 34.66], [10.24, 3.15, 51.04], [-2.01, 5.51, 49.47], [8.21, 4.34, 47.97], [-2.02, 5.51, 44.5], [8.2, 4.33, 42.95], [8.2, 6.69, 41.4], [8.09, 4.26, 37.63], [8.23, 6.71, 36.51], [-2.02, 5.55, 34.83], [2.07, 3.15, 51.04], [2.07, 5.51, 49.47], [0.04, 4.34, 47.97], [2.07, 5.51, 44.5], [0.03, 4.33, 42.95], [0.03, 6.69, 41.4], [0.03, 4.38, 37.96], [0.03, 6.69, 36.35], [2.07, 5.54, 34.83], [2.07, 10.23, 51.04], [8.2, 1.97, 49.47], [6.17, 0.8, 47.97], [8.2, 1.97, 44.5], [6.16, 0.79, 42.95], [6.16, 3.15, 41.4], [6.16, 0.95, 37.52], [6.15, 3.13, 35.1], [8.52, 1.81, 34.62], [6.16, 10.23, 51.04], [0.03, 1.97, 49.47], [10.25, 0.8, 47.97], [0.03, 1.97, 44.5], [10.24, 0.79, 42.95], [10.24, 3.15, 41.4], [10.17, 0.83, 38.04], [10.28, 3.18, 36.46], [0.03, 1.89, 35.02], [-2.01, 10.23, 51.04], [4.11, 1.97, 49.47], [2.08, 0.8, 47.97], [4.11, 1.97, 44.5], [2.07, 0.79, 42.95], [2.07, 3.15, 41.4], [2.14, 0.83, 38.05], [2.04, 3.18, 36.47], [3.79, 1.81, 34.62]], "largest_force_eV_per_A": 0.023}, "notes_on_the_results": {"warnings": ["Spin–orbit coupling may close or invert K₃Bi's gap, so its edges may be out by a few tenths of an eV.", "The joined cell has rearranged, moving an atom of O in Cs₂O by 1.3 Å, and another search could end elsewhere.", "The comparison with measurements had no search of the whole zone, and took every spin–orbit shift from r²SCAN, so it doesn't test how the edges of K₃Bi are found here."]}, "run_times": ["structure search with the learned potential PET-MAD and D3 (161 atoms): 133 s on 16 vCPUs (AMD EPYC).", "r²SCAN+rVV10 potentials and edges of a bulk crystal in our DFT code, 2 runs (3 to 8 atoms): 3 to 8 s each on 16 vCPUs (AMD EPYC).", "HSE06 band edges of a bulk crystal in our DFT code, 2 runs (3 to 8 atoms): 13 to 17 s each on 16 vCPUs (AMD EPYC, Intel Xeon).", "r²SCAN+rVV10 relaxation of a slab in our DFT code, 3 runs (80 to 161 atoms): 78 to 1,583 s each on 16 vCPUs (Intel Xeon).", "r²SCAN+rVV10 single point of a slab in our DFT code, 3 runs (80 to 161 atoms): 79 to 310 s each on 16 vCPUs (Intel Xeon).", "HSE06 band edges of K₃Bi, at listed points and over the zone, in our DFT code (8 atoms): 13 s on 16 vCPUs (Intel Xeon).", "HSE06 band edges of K₃Bi over the zone, without and with spin–orbit coupling, each started from r²SCAN, in our DFT code (8 atoms): 55 s on 16 vCPUs (Intel Xeon).", "HSE06 band edges of Cs₂O, at listed points and over the zone, in our DFT code (3 atoms): 12 s on 16 vCPUs (AMD EPYC)."]}